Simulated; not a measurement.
{"formula": "Sr3MoO6", "space_group": "P1", "property": "orbital make-up of the electronic states", "method": {"name": "r²SCAN, with Löwdin's projections of the states", "program": "our DFT code", "known_error": "In our tests on 61 crystals, our DFT code and VASP agreed within 0.05 eV on a centre and 1 point on a share nine times in ten, but another choice of orbitals often changes a share by 10 to 60% of itself, and typically moves a centre by 0.1 eV, or by 0.3 for an early metal's d and 0.7 for a metal's p."}, "notes": ["Our DFT code projects the states on free atoms' orbitals, made orthogonal by Löwdin's method, and our own script averages over energy, so counts and shares are approximate.", "A shell's centre is the mean energy of the middle 80% of its filled states, over all its element's atoms, and its marks are the means around their 10% and 90% points. Its count includes its share of the bonds, so a formally empty shell has one too.", "What a shell has below the lowest energy that is counted, as in the 2s bands of N, O and F, is left out, so its count can be short.", "Energies are from the valence-band top, and states are counted down to −12 eV. A shell may have gaps between its marks, so its centre is a mean and needn't be a level. Weight in a distant band can pull a mark far out, and the centre too.", "The shares of the highest filled and the lowest empty state are means over any states that are degenerate with them. Those within 0.3 eV can differ, since a flatter band nearby can outweigh that state.", "The rest of the states lies in shells that aren't named, such as most elements' outer s, or in no orbital, as between the atoms. Most metals' empty p shells aren't projected on, so their neighbours' counts and shares take in part of that weight.", "The empty d shell of Sr is projected on for the shares, and not for the counts.", "The d shell of Sr is wide enough to take in part of the neighbours' states, so its weight in the filled states can be too high.", "The remaining notes are on the crystal's structure and ground state.", "The gap in r²SCAN is typically 20 to 30% too narrow, by our tests."], "values": {"filled_shells": {"Mo 4d": {"electrons_per_atom": 3.3, "centre_eV": -3.97, "lower_mark_eV": -4.5, "upper_mark_eV": -3.3}, "O 2p": {"electrons_per_atom": 5.1, "centre_eV": -1.76, "lower_mark_eV": -4.0, "upper_mark_eV": -0.4}}, "shares_within_0.3_eV_of_the_valence_band_top_percent": {"O 2p": 94, "Sr 4d": 4, "the rest": 2}, "shares_within_0.3_eV_of_the_conduction_band_bottom_percent": {"Mo 4d": 60, "O 2p": 26, "Sr 4d": 10, "the rest": 4}, "shares_of_the_highest_filled_state_percent": {"O 2p": 94, "Sr 4d": 4, "the rest": 2}, "shares_of_the_lowest_empty_state_percent": {"Mo 4d": 62, "O 2p": 20, "Sr 4d": 14, "the rest": 5}}, "structure": {"cell": {"a": 10.092, "b": 10.104, "c": 10.14, "alpha": 80.57, "beta": 71.43, "gamma": 60.53}, "sites": [["Sr", "1a", 0, 0, 0], ["Sr", "1a", 0.0134, 0.078, 0.6509], ["Sr", "1a", 0.0452, 0.3883, 0.6895], ["Sr", "1a", 0.1023, 0.7273, 0.4807], ["Sr", "1a", 0.1827, 0.0418, 0.2581], ["Sr", "1a", 0.3065, 0.3403, 0.9826], ["Sr", "1a", 0.3205, 0.6699, 0.1056], ["Sr", "1a", 0.3454, 0.7412, 0.7225], ["Sr", "1a", 0.4223, 0.045, 0.4938], ["Sr", "1a", 0.437, 0.4018, 0.604], ["Sr", "1a", 0.5529, 0.3268, 0.2232], ["Sr", "1a", 0.5949, 0.9639, 0.1206], ["Sr", "1a", 0.6321, 0.7104, 0.9087], ["Sr", "1a", 0.7012, 0.0088, 0.7043], ["Sr", "1a", 0.7302, 0.6817, 0.5554], ["Sr", "1a", 0.8141, 0.3414, 0.4299], ["Sr", "1a", 0.8986, 0.3876, 0.0583], ["Sr", "1a", 0.9283, 0.688, 0.2121], ["Mo", "1a", 0.0023, 0.6915, 0.8527], ["Mo", "1a", 0.1774, 0.3593, 0.342], ["Mo", "1a", 0.3407, 0.041, 0.8456], ["Mo", "1a", 0.5012, 0.693, 0.3498], ["Mo", "1a", 0.6673, 0.3584, 0.856], ["Mo", "1a", 0.8419, 0.0249, 0.3414], ["O", "1a", 0.0121, 0.5463, 0.4327], ["O", "1a", 0.0485, 0.3806, 0.2269], ["O", "1a", 0.0594, 0.8607, 0.2405], ["O", "1a", 0.074, 0.4765, 0.8828], ["O", "1a", 0.08, 0.2455, 0.4724], ["O", "1a", 0.1064, 0.7032, 0.9746], ["O", "1a", 0.1827, 0.155, 0.9936], ["O", "1a", 0.1859, 0.6327, 0.693], ["O", "1a", 0.2191, 0.0685, 0.7256], ["O", "1a", 0.2706, 0.4579, 0.1992], ["O", "1a", 0.2891, 0.3403, 0.4696], ["O", "1a", 0.3103, 0.8547, 0.472], ["O", "1a", 0.3171, 0.8637, 0.9295], ["O", "1a", 0.3512, 0.1651, 0.2607], ["O", "1a", 0.3896, 0.195, 0.7428], ["O", "1a", 0.3872, 0.5871, 0.3521], ["O", "1a", 0.4465, 0.8023, 0.1862], ["O", "1a", 0.4565, 0.4838, 0.8423], ["O", "1a", 0.5087, 0.9925, 0.9217], ["O", "1a", 0.5223, 0.8833, 0.6982], ["O", "1a", 0.5544, 0.5842, 0.5242], ["O", "1a", 0.6065, 0.2251, 0.9815], ["O", "1a", 0.6175, 0.802, 0.347], ["O", "1a", 0.616, 0.4784, 0.0183], ["O", "1a", 0.6489, 0.1888, 0.434], ["O", "1a", 0.6898, 0.5295, 0.2605], ["O", "1a", 0.7192, 0.2532, 0.6901], ["O", "1a", 0.7415, 0.4992, 0.7439], ["O", "1a", 0.7758, -0.0024, 0.1997], ["O", "1a", 0.8043, 0.8816, 0.4608], ["O", "1a", 0.8222, 0.7178, 0.0103], ["O", "1a", 0.881, 0.7071, 0.73], ["O", "1a", 0.8867, 0.2436, 0.8678], ["O", "1a", 0.8933, 0.1761, 0.2202], ["O", "1a", 0.9396, 0.9054, 0.8135], ["O", "1a", 0.9563, 0.0318, 0.4573]], "relaxed_in": "r²SCAN", "starting_structure": "a guess, made by putting other elements into another crystal's structure, and relaxing or resizing it with learned potentials"}, "ground_state": {"method": "r²SCAN", "program": "our DFT code", "energy_above_hull_meV_per_atom": 0, "magnetic_order": "none"}, "run_times": {"this_property": ["Our DFT code, r²SCAN single point with density of states, 2 runs (60 atoms, 3×3×3 k-mesh, 294-point k-mesh for the density of states): 28 to 34 min each on 16 vCPUs (Intel Xeon).", "Of these, the runs added for the analysis of the shells (methods run: r²SCAN) used 7.4 vCPU-hours.", "Of these, the runs added for the analysis of the band edges (methods run: r²SCAN) used 9.2 vCPU-hours.", "A calculation may also rest on runs that weren't added for it."]}}